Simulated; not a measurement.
{"series": "Guests on Se's site in MgZn3Se4 (P-43m)", "what_changes": "the guest", "about": "These values are gathered from the members' own records, and the series may have further members that aren't given here. A pair of members is compared in the methods that have both. The methods disagree on it if two put it in opposite orders, each by more than any stated margin, and it's otherwise too close to tell if one is within that margin. Signs are counted likewise. A percentage is null where the mean size is within the margin. Agreement between methods doesn't show that they're right.", "quantities": [{"quantity": "the donor level, at which it stops being positive, in eV below the conduction-band bottom", "methods_and_checks": ["Each member is one guest atom in a supercell at one k-point, corrected for the cell's size, and usually by a larger cell in r²SCAN, which in narrow gaps has four. With VASP its structures were searched for in PBEsol and relaxed in r²SCAN, with rVV10 where that is named. The hybrids HSE06 and DD-RSH-CAM, in our DFT code, start mainly from those and from each other's, and r²SCAN's levels are set against HSE06's band edges, so the three aren't independent. Spin–orbit coupling is left out. Where an element has several sites, members may be on different ones. A value that isn't settled is left out, and the members' own records have further doubts. On 104 measured levels r²SCAN was 14% of the gap off on average, which passed our mark. It missed on 3d metals on a site and in Ge. On 105 measured levels HSE06 was 13% of the gap off on average, which passed our mark. It missed on 3d metals on a site, on interstitials and in Ge. On 98 measured levels DD-RSH-CAM was 16% of the gap off on average, which passed our mark. It missed on 3d metals on a site, on interstitials, in Ge, on single acceptors, on interstitial hydrogen and on 3d metals. The tests of the method as it's run here weren't blind: the calculation, and our rules for which values count, were refined after results on those cases had been seen, though nothing was fitted to them. In earlier blind tests against measurement, all three passed our mark on hydrogen and missed it on single donors, and r²SCAN passed it on 3d metals and missed it on single acceptors. A level in the gap is never negative, so the tally of signs says nothing here."], "members": [{"member": "H", "note": "It is (+1/−1) in each method.", "r²SCAN": 0.48, "HSE06": 0.4, "DD-RSH-CAM": 0.74}, {"member": "B", "note": "It is (+2/0) in HSE06 and DD-RSH-CAM. It isn't settled in r²SCAN.", "HSE06": 1.61, "DD-RSH-CAM": 2.05}, {"member": "C", "r²SCAN": 2.21, "HSE06": 1.98, "DD-RSH-CAM": 2.54}, {"member": "N", "note": "None is counted, though there may be one, in r²SCAN.", "HSE06": 2.49, "DD-RSH-CAM": 3.05}, {"member": "O", "note": "None was found in each method."}, {"member": "F", "note": "It is (+1/−1) in each method.", "r²SCAN": 0.43, "HSE06": 0.33, "DD-RSH-CAM": 0.69}, {"member": "Si", "note": "It is (+2/0) in HSE06.", "r²SCAN": 1.86, "HSE06": 1.78, "DD-RSH-CAM": 2.08}, {"member": "P", "note": "It isn't settled in r²SCAN.", "HSE06": 2.23, "DD-RSH-CAM": 2.65}, {"member": "S", "note": "None was found in each method."}, {"member": "Ge", "note": "It isn't settled in DD-RSH-CAM. It was also given starting structures that our other runs suggested, which other members may have lacked.", "r²SCAN": 1.88, "HSE06": 1.77}, {"member": "As", "note": "It was also given starting structures that our other runs suggested, which other members may have lacked.", "r²SCAN": 2.41, "HSE06": 2.23, "DD-RSH-CAM": 2.64}, {"member": "Br", "note": "A hydrogen-like model gives it in each method.", "r²SCAN": 0.03, "HSE06": 0.03, "DD-RSH-CAM": 0.03}, {"member": "Sn", "note": "It was also given starting structures that our other runs suggested, which other members may have lacked.", "r²SCAN": 1.53, "HSE06": 1.48, "DD-RSH-CAM": 1.81}, {"member": "Sb", "note": "It was also given starting structures that our other runs suggested, which other members may have lacked.", "r²SCAN": 2.05, "HSE06": 2.04, "DD-RSH-CAM": 2.41}, {"member": "Te", "note": "It is (+2/0) in DD-RSH-CAM. None is counted, though there may be one, in r²SCAN and HSE06.", "DD-RSH-CAM": 3.16}, {"member": "I", "note": "A hydrogen-like model gives it in each method.", "r²SCAN": 0.03, "HSE06": 0.03, "DD-RSH-CAM": 0.03}, {"member": "Bi", "note": "It was also given starting structures that our other runs suggested, which other members may have lacked.", "r²SCAN": 1.79, "HSE06": 1.83, "DD-RSH-CAM": 2.2}], "agreement": {"margin": 0.05, "all methods": {"on_each_member's_sign": {"agree": 12, "disagree": 0, "too_close_to_tell": 2}, "on_each_pair's_order": {"agree": 80, "disagree": 3, "too_close_to_tell": 5}}, "DD-RSH-CAM against HSE06": {"on_each_member's_sign": {"agree": 11, "disagree": 0, "too_close_to_tell": 2}, "on_each_pair's_order": {"agree": 72, "disagree": 1, "too_close_to_tell": 5}, "mean_difference": 0.343, "mean_absolute_difference_as_percent_of_the_mean_size": 24.2, "mean_absolute_difference_in_changes_between_members_as_percent_of_their_mean_size": 18.1}, "r²SCAN against HSE06": {"on_each_member's_sign": {"agree": 9, "disagree": 0, "too_close_to_tell": 2}, "on_each_pair's_order": {"agree": 49, "disagree": 2, "too_close_to_tell": 4}, "mean_difference": 0.0727, "mean_absolute_difference_as_percent_of_the_mean_size": 6.3, "mean_absolute_difference_in_changes_between_members_as_percent_of_their_mean_size": 9.6}}}, {"quantity": "the acceptor level, at which it turns negative, in eV above the valence-band top", "methods_and_checks": ["Each member is one guest atom in a supercell at one k-point, corrected for the cell's size, and usually by a larger cell in r²SCAN, which in narrow gaps has four. With VASP its structures were searched for in PBEsol and relaxed in r²SCAN, with rVV10 where that is named. The hybrids HSE06 and DD-RSH-CAM, in our DFT code, start mainly from those and from each other's, and r²SCAN's levels are set against HSE06's band edges, so the three aren't independent. Spin–orbit coupling is left out. Where an element has several sites, members may be on different ones. A value that isn't settled is left out, and the members' own records have further doubts. On 104 measured levels r²SCAN was 14% of the gap off on average, which passed our mark. It missed on 3d metals on a site and in Ge. On 105 measured levels HSE06 was 13% of the gap off on average, which passed our mark. It missed on 3d metals on a site, on interstitials and in Ge. On 98 measured levels DD-RSH-CAM was 16% of the gap off on average, which passed our mark. It missed on 3d metals on a site, on interstitials, in Ge, on single acceptors, on interstitial hydrogen and on 3d metals. The tests of the method as it's run here weren't blind: the calculation, and our rules for which values count, were refined after results on those cases had been seen, though nothing was fitted to them. In earlier blind tests against measurement, all three passed our mark on hydrogen and missed it on single donors, and r²SCAN passed it on 3d metals and missed it on single acceptors. A level in the gap is never negative, so the tally of signs says nothing here."], "members": [{"member": "H", "note": "It is (+1/−1) in each method.", "r²SCAN": 2.15, "HSE06": 2.23, "DD-RSH-CAM": 2.63}, {"member": "B", "note": "It rests on a trapped carrier's orbital in r²SCAN.", "r²SCAN": 1.32, "HSE06": 1.31, "DD-RSH-CAM": 1.84}, {"member": "C", "r²SCAN": 0.69, "HSE06": 0.69, "DD-RSH-CAM": 1.22}, {"member": "N", "note": "It rests on a trapped carrier's orbital in r²SCAN.", "r²SCAN": 0.26, "HSE06": 0.17, "DD-RSH-CAM": 0.64}, {"member": "O", "note": "None was found in each method."}, {"member": "F", "note": "It is (+1/−1) in each method.", "r²SCAN": 2.21, "HSE06": 2.31, "DD-RSH-CAM": 2.68}, {"member": "Si", "r²SCAN": 1.35, "HSE06": 1.48, "DD-RSH-CAM": 1.86}, {"member": "P", "note": "It rests on a trapped carrier's orbital in r²SCAN.", "r²SCAN": 0.93, "HSE06": 0.74, "DD-RSH-CAM": 1.11}, {"member": "S", "note": "None was found in each method."}, {"member": "Ge", "note": "It isn't settled in DD-RSH-CAM. It was also given starting structures that our other runs suggested, which other members may have lacked.", "r²SCAN": 1.49, "HSE06": 1.54}, {"member": "As", "note": "It was also given starting structures that our other runs suggested, which other members may have lacked.", "r²SCAN": 0.97, "HSE06": 0.95, "DD-RSH-CAM": 1.31}, {"member": "Br", "note": "None was found in each method."}, {"member": "Sn", "note": "It was also given starting structures that our other runs suggested, which other members may have lacked.", "r²SCAN": 1.82, "HSE06": 1.91, "DD-RSH-CAM": 2.33}, {"member": "Sb", "note": "It was also given starting structures that our other runs suggested, which other members may have lacked.", "r²SCAN": 1.34, "HSE06": 1.31, "DD-RSH-CAM": 1.67}, {"member": "Te", "note": "None is counted, though there may be one, in each method."}, {"member": "I", "note": "None was found in each method."}, {"member": "Bi", "note": "It was also given starting structures that our other runs suggested, which other members may have lacked.", "r²SCAN": 1.57, "HSE06": 1.52, "DD-RSH-CAM": 1.89}], "agreement": {"margin": 0.05, "all methods": {"on_each_member's_sign": {"agree": 12, "disagree": 0}, "on_each_pair's_order": {"agree": 57, "disagree": 1, "too_close_to_tell": 8}}, "HSE06 against r²SCAN": {"on_each_member's_sign": {"agree": 12, "disagree": 0}, "on_each_pair's_order": {"agree": 59, "disagree": 0, "too_close_to_tell": 7}, "mean_difference": 0.005, "mean_absolute_difference_as_percent_of_the_mean_size": 5.2, "mean_absolute_difference_in_changes_between_members_as_percent_of_their_mean_size": 15.7}, "DD-RSH-CAM against r²SCAN": {"on_each_member's_sign": {"agree": 11, "disagree": 0}, "on_each_pair's_order": {"agree": 47, "disagree": 1, "too_close_to_tell": 7}, "mean_difference": 0.415, "mean_absolute_difference_as_percent_of_the_mean_size": 31.3, "mean_absolute_difference_in_changes_between_members_as_percent_of_their_mean_size": 18.1}}}, {"quantity": "formation energy from the elements at 0 K, with the Fermi level in mid-gap, in eV", "methods_and_checks": ["The guest comes from its element at 0 K, and any atom that it replaces returns to its own, so no compound limits their chemical potentials. The Fermi level is in the middle of HSE06's gap, and each method has its own lowest charge there. The elements have r²SCAN's structures and magnetic orders in each method, but for weak moments and moves worth under 0.05 eV, and any change that r²SCAN found in a larger supercell is added in each. Unless it's noted otherwise, the r²SCAN and rev-vdW-DF2 values are VASP's, shifted by our DFT code's difference from it on single points in r²SCAN. The HSE06 value comes from the same code and supercells as its levels, with no dispersion forces. The rev-vdW-DF2 value comes from single points in VASP on r²SCAN's structures and spins, at each charge within 0.5 eV of the lowest in r²SCAN. HSE06's and rev-vdW-DF2's formation energies haven't been checked against measurements."], "members": [{"member": "H", "r²SCAN": 2.82, "HSE06": 2.71, "rev-vdW-DF2": 2.57}, {"member": "B", "r²SCAN": 6.07}, {"member": "C", "r²SCAN": 5.59, "HSE06": 5.88, "rev-vdW-DF2": 5.16}, {"member": "N", "r²SCAN": 2.5, "HSE06": 2.71, "rev-vdW-DF2": 1.99}, {"member": "O", "r²SCAN": -0.82, "HSE06": -0.71, "rev-vdW-DF2": -1.28}, {"member": "F", "r²SCAN": -1.83, "HSE06": -1.85, "rev-vdW-DF2": -1.9}, {"member": "Si", "r²SCAN": 4.51, "HSE06": 4.63, "rev-vdW-DF2": 4.14}, {"member": "P", "r²SCAN": 1.9, "HSE06": 2.01, "rev-vdW-DF2": 1.71}, {"member": "S", "r²SCAN": -0.23, "HSE06": -0.21, "rev-vdW-DF2": -0.35}, {"member": "Ge", "note": "It was also given starting structures that our other runs suggested, which other members may have lacked.", "r²SCAN": 4.13, "HSE06": 4.29, "rev-vdW-DF2": 3.78}, {"member": "As", "note": "It was also given starting structures that our other runs suggested, which other members may have lacked.", "r²SCAN": 2.1, "HSE06": 2.21, "rev-vdW-DF2": 1.93}, {"member": "Br", "r²SCAN": 0.09, "HSE06": 0.07, "rev-vdW-DF2": 0.06}, {"member": "Sn", "note": "It was also given starting structures that our other runs suggested, which other members may have lacked.", "r²SCAN": 4.27, "HSE06": 4.4, "rev-vdW-DF2": 3.96}, {"member": "Sb", "note": "The charge in mid-gap is 0 in r²SCAN, −1 in HSE06, −1 in rev-vdW-DF2. It was also given starting structures that our other runs suggested, which other members may have lacked.", "r²SCAN": 2.94, "HSE06": 3.06, "rev-vdW-DF2": 2.81}, {"member": "I", "r²SCAN": 0.74, "HSE06": 0.72, "rev-vdW-DF2": 0.69}, {"member": "Bi", "note": "It was also given starting structures that our other runs suggested, which other members may have lacked.", "r²SCAN": 3.4, "rev-vdW-DF2": 3.26}], "agreement": {"margin": 0.1, "all methods": {"on_each_member's_sign": {"agree": 14, "disagree": 0, "too_close_to_tell": 1}, "on_each_pair's_order": {"agree": 103, "disagree": 0, "too_close_to_tell": 2}}, "rev-vdW-DF2 against r²SCAN": {"on_each_member's_sign": {"agree": 14, "disagree": 0, "too_close_to_tell": 1}, "on_each_pair's_order": {"agree": 104, "disagree": 0, "too_close_to_tell": 1}, "mean_difference": -0.239, "mean_absolute_difference_as_percent_of_the_mean_size": 9.5, "mean_absolute_difference_in_changes_between_members_as_percent_of_their_mean_size": 7.3}, "HSE06 against r²SCAN": {"on_each_member's_sign": {"agree": 13, "disagree": 0, "too_close_to_tell": 1}, "on_each_pair's_order": {"agree": 90, "disagree": 0, "too_close_to_tell": 1}, "mean_difference": 0.0864, "mean_absolute_difference_as_percent_of_the_mean_size": 4.5, "mean_absolute_difference_in_changes_between_members_as_percent_of_their_mean_size": 4.6}}}, {"quantity": "its charge with the Fermi level in mid-gap", "methods_and_checks": ["Each member is one guest atom in a supercell at one k-point, corrected for the cell's size, and usually by a larger cell in r²SCAN, which in narrow gaps has four. With VASP its structures were searched for in PBEsol and relaxed in r²SCAN, with rVV10 where that is named. The hybrids HSE06 and DD-RSH-CAM, in our DFT code, start mainly from those and from each other's, and r²SCAN's levels are set against HSE06's band edges, so the three aren't independent. Spin–orbit coupling is left out. Where an element has several sites, members may be on different ones. A value that isn't settled is left out, and the members' own records have further doubts. On 104 measured levels r²SCAN was 14% of the gap off on average, which passed our mark. It missed on 3d metals on a site and in Ge. On 105 measured levels HSE06 was 13% of the gap off on average, which passed our mark. It missed on 3d metals on a site, on interstitials and in Ge. On 98 measured levels DD-RSH-CAM was 16% of the gap off on average, which passed our mark. It missed on 3d metals on a site, on interstitials, in Ge, on single acceptors, on interstitial hydrogen and on 3d metals. The tests of the method as it's run here weren't blind: the calculation, and our rules for which values count, were refined after results on those cases had been seen, though nothing was fitted to them. In earlier blind tests against measurement, all three passed our mark on hydrogen and missed it on single donors, and r²SCAN passed it on 3d metals and missed it on single acceptors. In the tallies, a charge of 0 or two equal charges count as too close to tell."], "members": [{"member": "H", "r²SCAN": 1.0, "HSE06": 1.0, "DD-RSH-CAM": 1.0}, {"member": "B", "r²SCAN": 0.0}, {"member": "C", "r²SCAN": -1.0, "HSE06": -1.0, "DD-RSH-CAM": -1.0}, {"member": "N", "r²SCAN": -1.0, "HSE06": -1.0, "DD-RSH-CAM": -1.0}, {"member": "O", "r²SCAN": 0.0, "HSE06": 0.0, "DD-RSH-CAM": 0.0}, {"member": "F", "r²SCAN": 1.0, "HSE06": 1.0, "DD-RSH-CAM": 1.0}, {"member": "Si", "r²SCAN": 0.0, "HSE06": 0.0, "DD-RSH-CAM": 0.0}, {"member": "P", "r²SCAN": -1.0, "HSE06": -1.0, "DD-RSH-CAM": -1.0}, {"member": "S", "r²SCAN": 0.0, "HSE06": 0.0, "DD-RSH-CAM": 0.0}, {"member": "Ge", "note": "It was also given starting structures that our other runs suggested, which other members may have lacked.", "r²SCAN": 0.0, "HSE06": 0.0}, {"member": "As", "note": "It was also given starting structures that our other runs suggested, which other members may have lacked.", "r²SCAN": -1.0, "HSE06": -1.0, "DD-RSH-CAM": -1.0}, {"member": "Br", "r²SCAN": 1.0, "HSE06": 1.0, "DD-RSH-CAM": 1.0}, {"member": "Sn", "note": "It was also given starting structures that our other runs suggested, which other members may have lacked.", "r²SCAN": 0.0, "HSE06": 0.0, "DD-RSH-CAM": 0.0}, {"member": "Sb", "note": "It was also given starting structures that our other runs suggested, which other members may have lacked.", "r²SCAN": 0.0, "HSE06": -1.0, "DD-RSH-CAM": -1.0}, {"member": "I", "r²SCAN": 1.0, "HSE06": 1.0, "DD-RSH-CAM": 1.0}, {"member": "Bi", "note": "It was also given starting structures that our other runs suggested, which other members may have lacked.", "r²SCAN": 0.0}], "agreement": {"all methods": {"on_each_member's_sign": {"agree": 8, "disagree": 0, "too_close_to_tell": 6}, "on_each_pair's_order": {"agree": 60, "disagree": 0, "too_close_to_tell": 31}}, "HSE06 against r²SCAN": {"on_each_member's_sign": {"agree": 8, "disagree": 0, "too_close_to_tell": 6}, "on_each_pair's_order": {"agree": 60, "disagree": 0, "too_close_to_tell": 31}, "mean_difference": -0.0714, "mean_absolute_difference_as_percent_of_the_mean_size": 12.5, "mean_absolute_difference_in_changes_between_members_as_percent_of_their_mean_size": 16.2}, "DD-RSH-CAM against r²SCAN": {"on_each_member's_sign": {"agree": 8, "disagree": 0, "too_close_to_tell": 5}, "on_each_pair's_order": {"agree": 52, "disagree": 0, "too_close_to_tell": 26}, "mean_difference": -0.0769, "mean_absolute_difference_as_percent_of_the_mean_size": 12.5, "mean_absolute_difference_in_changes_between_members_as_percent_of_their_mean_size": 16.7}}}, {"quantity": "the distance from the guest to its nearest atom at that charge, in Å", "methods_and_checks": ["It is VASP's, in the first supercell, after a search in PBEsol, and wasn't checked against measurement. Each functional relaxes from the last one's structure, and stops once it's predicted to gain under 8 meV more (16 in r²SCAN, after its first step), so distances may be a few hundredths of an Å off its own minimum, or still the last one's."], "members": [{"member": "H", "r²SCAN": 1.69}, {"member": "B", "r²SCAN": 2.09}, {"member": "C", "r²SCAN": 1.99}, {"member": "N", "r²SCAN": 1.97}, {"member": "O", "r²SCAN": 2.02}, {"member": "F", "r²SCAN": 1.88}, {"member": "Si", "r²SCAN": 2.36}, {"member": "P", "r²SCAN": 2.29}, {"member": "S", "r²SCAN": 2.37}, {"member": "Ge", "note": "It was also given starting structures that our other runs suggested, which other members may have lacked.", "r²SCAN": 2.4}, {"member": "As", "note": "It was also given starting structures that our other runs suggested, which other members may have lacked.", "r²SCAN": 2.37}, {"member": "Br", "r²SCAN": 2.61}, {"member": "Sn", "note": "It was also given starting structures that our other runs suggested, which other members may have lacked.", "r²SCAN": 2.54}, {"member": "Sb", "note": "It was also given starting structures that our other runs suggested, which other members may have lacked.", "r²SCAN": 2.55}, {"member": "I", "r²SCAN": 2.79}, {"member": "Bi", "note": "It was also given starting structures that our other runs suggested, which other members may have lacked.", "r²SCAN": 2.62}]}]}